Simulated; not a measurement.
{"property": "ideal tensile strength", "host": "BaZrO3", "host_structure": "cubic perovskite", "load": "tension along [1 0 0]", "series": ["Ideal strengths of cubic perovskite BaZrO3", "The ideal strength of cubic perovskite crystals in tension along [1 0 0]"], "definition": "The crystal is stretched along [1 0 0], which is z, with its atoms and the other five stresses relaxed. The x axis is along [0 1 0]. The ideal strength is the first peak of the true stress against the engineering strain, along a path that keeps the cell's periodicity and the symmetry that the load leaves. It is an upper bound for a crystal with no defects, and real ones usually fail far below it.", "method": "r²SCAN, PBEsol and RPBE each relaxed the crystal and followed its own path, in VASP 6.6.1 (a patched build), in a cell of 5 atoms with 256 k-points and Gaussian smearing of 0.07 eV. All values are from plane waves to 600 eV and the PAW datasets Ba_sv_GW, Zr_sv_GW and O_GW_new. Stresses were corrected for the basis's Pulay stress. An optimiser of ours relaxed whatever the load's symmetry leaves free, until what was left should change the stress by about 1% or 0.02 GPa, though a point, even the peak, can be some 6% high where the crystal is about to give way. The highest point was then nudged, within that symmetry, and relaxed again more tightly. A fall of under 2% or 0.03 GPa isn't counted as a peak. The peak is the highest calculated point, so its strain can be off by half a step, and its stress can be about 2% low. HSE06 is a single point at r²SCAN's peak, on 54 k-points. Its stress is the slope of its energy along that path, with r²SCAN's change to the finer mesh added, so it only estimates its own peak. The runs had no spin. r²SCAN's path was tested near its highest stress, and further back if it was unstable there. The test took the phonons by finite displacements (Phonopy), at the 4 wavevectors of a supercell of 20 atoms with 27 k-points, and long waves in every direction from the elastic constants under that stress. It misses instabilities at other wavevectors, and any that has healed by that strain. Wavevectors are in the conventional cell's reciprocal vectors. A long wave's stiffness isn't given where a phonon at Γ is imaginary. Gaps are those on the k-mesh. There is no spin–orbit coupling, zero-point motion or temperature.", "known_errors": "On the cases calculated so far, the main method missed its check against published measurements, most of them taken from abstracts or at second hand: the limit in tension should be at least the strength of the best whiskers, nanowires and sheets, and was 2.4 times that at the median of 31 axes. But it was over 10% below in 5, mostly fcc metals along [1 1 0], whose measurements are themselves doubtful. Over all, the order was right in 84% of the pairs whose measurements differ by over 30%. In a sample of cases, a finer k-mesh with less smearing moved most peaks by under 1%, but several metals' by up to 7%. Where a curve pauses, the mesh can also decide whether that pause counts as the first peak, and so change the value severalfold. Single points in a second code, our DFT code, on the same structures gave most peak stresses within 2%, and all over 1 GPa within 6%. Where PBEsol's peak was estimated in the same way as HSE06's, as a test, it missed that functional's own by 1% at the median, but by over 10% in a few cases.", "peak_stress_GPa": {"r2SCAN": 21.9, "PBEsol": 21.9, "RPBE": 17.0, "HSE06": 21.2}, "agreement": "The methods span 4.9 GPa, or 24% of their mean size.", "strain_at_the_peak_percent": {"r2SCAN": 22.5, "PBEsol": 22.5, "RPBE": 20.0}, "how_the_path_ends": {"r2SCAN, PBEsol and RPBE": "The stress passes through a smooth peak."}, "earlier_instability": "In r²SCAN the path becomes unstable at about 3.0% strain and 7.25 GPa, which is 33% of its highest stress, by a soft phonon at Γ. Beyond that the crystal would leave this path. It may fail there, or turn into a less symmetric form that carries more, which wasn't followed.", "peak_stress_over_modulus_under_this_load_r2SCAN": 0.077, "unstrained_crystal": {"space_group": "Pm-3m (221)", "conventional_cell_to_which_the_indices_refer": {"r2SCAN": {"a_ang": 4.205}, "PBEsol": {"a_ang": 4.182}, "RPBE": {"a_ang": 4.261}}, "modulus_under_this_load_from_the_elastic_constants_r2SCAN_GPa": 284, "the_same_from_a_parabola_through_the_path's_first_three_points_r2SCAN_GPa": 281, "structure_r2SCAN": {"cell_ang": [[0.0, 0.0, 4.205], [4.205, 0.0, 0.0], [0.0, 4.205, 0.0]], "atoms_ang": ["Ba 0.000 0.000 0.000", "Zr 2.103 2.103 2.103", "O 2.103 0.000 2.103", "O 2.103 2.103 0.000", "O 0.000 2.103 2.103"]}}, "path_r2SCAN": {"columns": ["strain_percent", "stress_GPa", "energy_meV_per_atom", "volume_change_percent", "strain_along_x_percent", "strain_along_y_percent", "the_Zr–O_bond_that_stretches_most_ang", "gap_eV"], "rows": ["0.0 | 0.0 | 0.0 | 0.0 | 0.0 | 0.0 | 2.103 | 3.72", "1.0 | 2.68 | 1.3 | 0.6 | -0.2 | -0.2 | 2.124 | 3.68", "2.5 | 6.25 | 7.5 | 1.5 | -0.5 | -0.5 | 2.155 | 3.61", "5.0 | 11.0 | 27.5 | 3.0 | -1.0 | -1.0 | 2.208 | 3.51", "7.5 | 14.7 | 56.8 | 4.5 | -1.4 | -1.4 | 2.26 | 3.43", "10.0 | 17.3 | 92.9 | 6.1 | -1.8 | -1.8 | 2.313 | 3.35", "12.5 | 19.3 | 133.8 | 7.8 | -2.1 | -2.1 | 2.366 | 3.29", "15.0 | 20.6 | 178.1 | 9.5 | -2.4 | -2.4 | 2.418 | 3.23", "17.5 | 21.4 | 224.3 | 11.2 | -2.7 | -2.7 | 2.471 | 3.18", "20.0 | 21.8 | 271.7 | 12.9 | -3.0 | -3.0 | 2.523 | 3.13", "22.5 | 21.9 | 319.3 | 14.7 | -3.2 | -3.2 | 2.576 | 3.09", "25.0 | 21.8 | 366.7 | 16.5 | -3.4 | -3.4 | 2.628 | 3.06", "27.5 | 21.4 | 413.3 | 18.3 | -3.7 | -3.7 | 2.681 | 3.03"]}, "tests_of_stability_r2SCAN": {"columns": ["strain_percent", "lowest_phonon", "stiffness_of_the_softest_long_wave_GPa"], "rows": ["2.5 | 1.35 THz at q = (0, 0.5, 0.5) | 86.4", "5.0 | 3.71i THz at Γ | –", "10.0 | 7.33i THz at Γ | –", "17.5 | 9.45i THz at Γ | –"]}, "path_PBEsol_strain_percent_and_stress_GPa": "0.0 0.0; 1.0 2.75; 2.5 6.38; 5.0 11.3; 7.5 14.9; 10.0 17.6; 12.5 19.5; 15.0 20.8; 17.5 21.5; 20.0 21.9; 22.5 21.9; 25.0 21.8; 27.5 21.4", "path_RPBE_strain_percent_and_stress_GPa": "0.0 -0.01; 1.0 2.2; 2.5 5.1; 5.0 8.96; 7.5 11.8; 10.0 13.9; 12.5 15.3; 15.0 16.2; 17.5 16.7; 20.0 17.0; 22.5 16.9; 25.0 16.7; 27.5 16.4", "at_the_highest_stress_r2SCAN": {"space_group": "P4/mmm (123)", "stresses_xx_yy_zz_yz_xz_xy_GPa_tension_positive": [0.0, 0.0, 21.9, 0.0, 0.0, 0.0], "bonds_in_the_cell_with_their_lengths_unstrained_and_here_ang": ["2 Zr–O: 2.10 to 2.58", "8 Ba–O: 2.97 to 3.28", "4 Ba–O: 2.97 to 2.88", "4 Zr–O: 2.10 to 2.03"], "structure": {"cell_ang": [[0.0, 0.0, 5.152], [4.07, 0.0, 0.0], [0.0, 4.07, 0.0]], "atoms_ang": ["Ba 0.000 0.000 0.000", "Zr 2.035 2.035 2.576", "O 2.035 0.000 2.576", "O 2.035 2.035 0.000", "O 0.000 2.035 2.576"]}}, "gaps_there_on_HSE06's_mesh_eV": {"HSE06": 4.1, "r2SCAN": 3.09}, "run_times": ["r²SCAN relaxation of the crystal, in VASP (5 atoms): 113 s on 16 vCPUs (AMD EPYC).", "r²SCAN relaxations along the path, in VASP (5 atoms): 352 s on 16 vCPUs (Intel Xeon).", "HSE06 single point at the peak, in VASP (5 atoms): 371 s on 32 vCPUs (AMD EPYC).", "r²SCAN single point at the peak, in VASP (5 atoms): 26 s on 16 vCPUs (Intel Xeon).", "r²SCAN phonons and stiffness of the unstrained crystal, in VASP (20 atoms): 229 s on 32 vCPUs (AMD EPYC).", "r²SCAN phonons and stiffness of the strained crystal, in VASP, 4 runs (20 atoms): 338 to 464 s each on 32 vCPUs (AMD EPYC, Intel Xeon).", "PBEsol relaxation of the crystal, in VASP (5 atoms): 33 s on 16 vCPUs (AMD EPYC).", "PBEsol relaxations along the path, in VASP (5 atoms): 180 s on 16 vCPUs (AMD EPYC).", "RPBE relaxation of the crystal, in VASP (5 atoms): 22 s on 16 vCPUs (Intel Xeon).", "RPBE relaxations along the path, in VASP (5 atoms): 214 s on 16 vCPUs (AMD EPYC)."]}